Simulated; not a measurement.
{"film": "amorphous In–Ga–Zn oxide (In:Ga:Zn = 2:3:1)", "defect": "one H in an oxygen vacancy", "series": "Single H atoms in oxygen vacancies in amorphous In–Ga–Zn oxide (In:Ga:Zn = 2:3:1), from site to site", "method": "Plane-wave PAW DFT in our DFT code, at the one k-point (¼, ¼, ¼) and at the film's own fixed lattice. r²SCAN found the structures, with the middle of a smooth cutoff at 330 eV in the searches and then at 540 eV. HSE06, DD-PBE0 and HISS are single points at those structures, at 510 eV. DD-PBE0 has 1/ε∞ = 0.282 of exact exchange, by the film's calculated ε∞, and HISS is a double range-separated hybrid. An even number of electrons was relaxed without spin, and then tested for a lower magnetic state in r²SCAN, but in the hybrids only at saddles with a narrow gap. \"HSE06, relaxed\" is no single point, but has each structure converged again in HSE06. At each charge DFT relaxed starting structures about the site, and for a full shell that stayed there a learned potential proposed more. The lowest form at the site was taken, which needn't be the lowest in the cell. Where hops were searched, it then settled, step by step, into any lower minimum that it reaches with its electrons kept, either over less than 0.2 eV or, if that minimum is no hop away, by a way no higher than its lowest hop. Values are for the settled form unless they say otherwise. Only forms with the H on metal were searched, and a hydroxyl beside trapped electrons may lie lower. Further electrons count as the defect's if a metal within 4.2 Å of the H has a good share of them, so their trap may be a new bond beside it. Some starts at −1 moved metals or an O by 1 to 3 Å to make room for one, and how fast such a form arises is unknown. The learned potential followed up only the first round of those starts, and only where that gave a new or lower form. A hop moves an O or H by over 1.5 Å to another site, or changes what an H is bonded to. It keeps any trapped electrons at every minimum and saddle on its way, and in r²SCAN has a barrier back of at least 0.15 eV. Its barrier is r²SCAN's highest saddle over the start, with no zero-point energy or correction for images. Where it has several, those within 0.1 eV of that one were tested too, and some lower ones, as where its prefactor is large. Its rate adds the waiting time over any of them that lengthens the wait by a quarter or more in some method. An untested one may still be the slowest. A rate is along that one way, and counts no time in any minimum but the start. A hop's end may fall further. A single hop may be undone, so these aren't the activation energies of diffusion. Climbing-image nudged elastic bands (NEBs) ran towards the likeliest neighbouring minima. A saddle was sought at each hump, and any that converged was relaxed down both sides, until saddles, or NEBs with no hump, joined the two ends, or a few rounds had run. The lowest hops found are given, with each sort of end in turn. Rates are from harmonic transition-state theory with quantum modes and no thermal expansion, times Skodje and Truhlar's tunnelling factor for a parabolic barrier. A prefactor is one saddle's rate divided by exp(−barrier/kT), so it includes the zero-point energy, which the barrier leaves out. Every method's rate has r²SCAN's prefactor, in which any other mode within 15 cm⁻¹ of zero counts as 15. The modes are the whole cell's, at the lower cutoff. Structures and charges are r²SCAN's. In, Ga and Zn count as bonded to O within 2.65, 2.35 and 2.5 Å, and to H within 2.45, 2.2 and 2.25. A bond to O is broken or made if it passes that by 0.15 Å on both sides. Coordinates are in Å from the O, the vacant site, the H or the middle of two H.", "film's_making": "The film is modelled by 8 cubic, periodic and stoichiometric cells of 174 atoms, with no surface and no hydrogen of their own. A learned potential cooled each from a melt, at 10 K/ps from 1,900 to 700 K, at no pressure. r²SCAN relaxed the cells to zero pressure, though a cube keeps a shear stress of about 1 GPa, and aged them: it put a vacancy (neutral, and +2) or a proton at each O, or a hydride beside each metal atom, relaxed, undid that and relaxed again, and kept any form that was over 0.04 eV lower with no O–O or metal–metal bond. A wider search can still find lower ones. A sputtered or ALD film isn't made so, and its structure may differ.", "known_errors": "At 34 sites r²SCAN's search was repeated with twice the effort and another seed. Of their 50 lowest barriers, 37 stayed within 0.05 eV. The rest moved by a median of 24%, and three several-fold, mostly as the defect began in another form. At the full cutoff and with opposite finite differences, 12 hops' r²SCAN prefactors moved by 0.08 of a decade (root mean square; 20%), but the harmonic approximation itself wasn't tested. Converged again in cells eight times as large, in r²SCAN at the lower cutoff, 61 barriers moved by 0.10 eV (root mean square; 12% of their mean), and most where the defect rearranges the film widely. Nine more had saddles whose filled level lay over r²SCAN's conduction edge or within 0.3 eV of it, and at least four of those ionised. Even with their electrons kept at the defect, the nine fell by 25% on average (17% in HSE06 at those structures), and two by over 75%. At the same structures, 31 r²SCAN barriers differed in VASP by 0.05 eV (root mean square; 6%). Against the RPA at the same structures, 36 barriers of defects with H were on average 12% lower in r²SCAN, and 7 to 8% in HSE06 and DD-PBE0, while HISS's scattered by 12%. For 24 of bare vacancies, the root mean square difference was 5% in HSE06 and DD-PBE0, 10% in r²SCAN and 14% in HISS.", "lab_check": "We found no measured barrier or rate that is known to be this defect's, so these values are unchecked. Models of films' anneals and transistors' drift that were built on like calculations have missed their tests against measurements.", "cell": {"atoms": "In24 Ga36 Zn12 O102", "side_Å": 12.98, "film's_density_g/cm³": 5.81}, "site": "cell 2, site 117 (InGa2), an O that was chosen at random, apart from its cell's others", "charges": [{"charge": "+1", "start": {"vacant_O_site_in_the_perfect_film": {"its_metals_(and_how_many_O_each_has)": "Ga at 1.84 Å (4 O), Ga at 1.84 Å (5 O), In at 2.21 Å (6 O)", "Bader_charge_e": -1.28, "electron's_potential_energy_over_the_mean_at_O_eV": 0.27}, "hydrogen_is": "H on metal", "hydrogen": [{"nearest_O_Å": 2.492, "its_metals": "Ga at 1.61 Å (4 O), In at 2.19 Å (5 O)", "Bader_charge_e": -0.42}]}, "search": "68 relaxations at neighbouring places, 25 NEBs and 33 saddles", "hops": [{"hop": "from H on metal to a hydroxyl", "saddles_on_the_way": 2, "H_moves_Å": [2.55], "film's_change": {"furthest_move": "Zn by 0.87 Å", "move_over_0.5_Å": "1 Zn and 1 O", "bonds_broken": "1 Zn–O", "bonds_made": "1 Ga–O and 1 Zn–O"}, "saddle": {"its_unstable_mode_moves_most": "H", "hydrogen": [{"nearest_O_Å": 1.283, "next_O_Å": 2.66, "between_those_O_Å": 2.89, "nearest_O's_metals": "Ga at 1.93 Å (4 O), In at 2.15 Å (5 O), In at 2.23 Å (5 O)", "Bader_charge_e": 0.19}], "atoms_within_3.5_Å_of_the_moving_H_xyz": "H 0.00 0.00 0.00; O 0.05 0.91 -0.90; Ga -0.60 -1.40 1.11; In -1.04 -0.60 -1.96; O 1.20 1.73 1.61; Ga -0.62 2.63 -0.35; O -2.48 -1.26 -0.51; O 1.05 -1.40 2.36; In 1.97 1.35 -1.94; O -1.45 2.51 1.30; Ga 1.94 0.33 2.54; O -1.55 -0.77 2.76; O 2.17 -0.71 -2.33", "imaginary_wavenumber_cm⁻¹": 1309}, "end": {"hydrogen_is": "a hydroxyl", "hydrogen": [{"nearest_O_Å": 0.992, "next_O_Å": 1.81, "between_those_O_Å": 2.67, "nearest_O's_metals": "Ga at 1.95 Å (4 O), In at 2.24 Å (5 O), In at 2.29 Å (5 O)", "Bader_charge_e": 0.62}], "trapped_electrons": {"of_the_highest_filled_level": "Ga with 3 O has 29% (and gains 0.82 e), In with 5 O has 11% (and gains 0.28 e)", "closest_of_those_metals": "Ga–In at 2.84 Å, against 3.18 in the perfect film"}}, "end_over_the_start_eV": {"r²SCAN": 0.81, "HSE06": 0.78, "DD-PBE0": 0.82, "HISS": 0.93, "HSE06, relaxed": 0.77}, "barrier_eV": {"r²SCAN": 1.31, "HSE06": 1.35, "DD-PBE0": 1.4, "HISS": 1.56, "HSE06, relaxed": 1.34}, "barrier's_range_across_methods": {"eV": 0.24, "percent_of_their_mean": 17}, "zero-point_change_eV": -0.06, "rates": {"100 °C": {"prefactor_THz": 240.0, "log10_of_the_rate_per_second": {"r²SCAN": -3.4, "HSE06": -3.9, "DD-PBE0": -4.6, "HISS": -6.6, "HSE06, relaxed": -3.7}, "range_in_decades": 3.2, "H's_rate_over_D's": 4.4}, "250 °C": {"prefactor_THz": 76.0, "log10_of_the_rate_per_second": {"r²SCAN": 1.2, "HSE06": 0.8, "DD-PBE0": 0.4, "HISS": -1.1, "HSE06, relaxed": 1.0}, "range_in_decades": 2.3, "H's_rate_over_D's": 2.3}, "400 °C": {"prefactor_THz": 49.0, "log10_of_the_rate_per_second": {"r²SCAN": 3.8, "HSE06": 3.6, "DD-PBE0": 3.2, "HISS": 2.0, "HSE06, relaxed": 3.6}, "range_in_decades": 1.8, "H's_rate_over_D's": 1.9}}}, {"hop": "H moves among the metals", "saddles_on_the_way": 2, "H_moves_Å": [3.58], "film's_change": {"furthest_move": "Zn by 1.14 Å", "move_over_0.5_Å": "1 Zn, 2 O and 1 Ga", "bonds_broken": "1 In–O and 3 Zn–O", "bonds_made": "1 Ga–O and 1 Zn–O"}, "saddle": {"its_unstable_mode_moves_most": "H", "hydrogen": [{"nearest_O_Å": 2.289, "its_metals": "Ga at 1.89 Å (5 O), Ga at 1.97 Å (4 O)", "Bader_charge_e": -0.52}], "atoms_within_3.5_Å_of_the_moving_H_xyz": "H 0.00 0.00 0.00; Ga -1.21 -0.03 1.46; Ga 0.57 -1.87 -0.18; O -0.24 -1.66 1.55; O 0.37 2.44 -0.33; O -0.39 -1.72 -1.80; O -2.58 -0.96 0.08; Ga -1.43 2.29 -0.65; Ga -2.01 -0.70 -1.82; O -2.18 1.57 0.91; O -0.09 1.32 2.54; In 1.54 2.01 1.44; O 2.35 -1.77 0.48; Ga 1.13 2.16 -2.00; O 2.88 1.29 -0.01; O 1.69 0.52 -2.68; O -2.45 1.13 -1.75", "imaginary_wavenumber_cm⁻¹": 168}, "end": {"hydrogen_is": "H on metal", "hydrogen": [{"nearest_O_Å": 2.42, "its_metals": "Ga at 1.73 Å (5 O), Ga at 1.93 Å (5 O)", "Bader_charge_e": -0.52}]}, "end_over_the_start_eV": {"r²SCAN": 1.21, "HSE06": 1.18, "DD-PBE0": 1.21, "HISS": 1.37, "HSE06, relaxed": 1.17}, "barrier_eV": {"r²SCAN": 1.43, "HSE06": 1.35, "DD-PBE0": 1.36, "HISS": 1.47, "HSE06, relaxed": 1.35}, "barrier's_range_across_methods": {"eV": 0.12, "percent_of_their_mean": 9}, "zero-point_change_eV": -0.04, "rates": {"100 °C": {"prefactor_THz": 21.0, "log10_of_the_rate_per_second": {"r²SCAN": -5.9, "HSE06": -4.9, "DD-PBE0": -5.1, "HISS": -6.5, "HSE06, relaxed": -4.8}, "range_in_decades": 1.6, "H's_rate_over_D's": 1.4}, "250 °C": {"prefactor_THz": 16.0, "log10_of_the_rate_per_second": {"r²SCAN": -0.5, "HSE06": 0.2, "DD-PBE0": 0.1, "HISS": -0.9, "HSE06, relaxed": 0.2}, "range_in_decades": 1.2, "H's_rate_over_D's": 1.3}, "400 °C": {"prefactor_THz": 14.0, "log10_of_the_rate_per_second": {"r²SCAN": 2.5, "HSE06": 3.0, "DD-PBE0": 3.0, "HISS": 2.2, "HSE06, relaxed": 3.1}, "range_in_decades": 0.9, "H's_rate_over_D's": 1.2}}}, {"hop": "from H on metal to a hydroxyl", "saddles_on_the_way": 1, "H_moves_Å": [2.74], "film's_change": {"furthest_move": "O by 0.59 Å", "move_over_0.5_Å": "1 O", "bonds_broken": "1 Ga–O"}, "saddle": {"its_unstable_mode_moves_most": "H", "hydrogen": [{"nearest_O_Å": 1.306, "next_O_Å": 2.71, "between_those_O_Å": 3.56, "nearest_O's_metals": "Ga at 1.82 Å (4 O), Zn at 1.93 Å (4 O), In at 2.19 Å (5 O)", "its_metals": "Ga at 1.63 Å (3 O), In at 2.22 Å (5 O)", "Bader_charge_e": 0.07}], "atoms_within_3.5_Å_of_the_moving_H_xyz": "H 0.00 0.00 0.00; O -1.09 0.14 -0.71; Ga 0.97 -0.41 1.25; In 0.57 0.69 -2.03; Ga -2.53 0.95 0.07; O 0.30 -2.10 1.69; Zn -1.59 -1.41 -1.75; O -0.07 0.34 2.82; O 0.30 -1.35 -2.59; O 1.59 2.26 -1.13; O -2.60 0.67 1.91; O 2.53 -0.17 2.28", "imaginary_wavenumber_cm⁻¹": 916}, "end": {"hydrogen_is": "a hydroxyl", "hydrogen": [{"nearest_O_Å": 0.994, "next_O_Å": 1.79, "between_those_O_Å": 2.75, "nearest_O's_metals": "Ga at 1.87 Å (4 O), Zn at 1.99 Å (4 O), In at 2.43 Å (5 O)", "Bader_charge_e": 0.62}], "trapped_electrons": {"of_the_highest_filled_level": "Ga with 3 O has 32% (and gains 0.87 e), In with 5 O has 11% (and gains 0.28 e)", "closest_of_those_metals": "Ga–In at 2.84 Å, against 3.18 in the perfect film"}}, "end_over_the_start_eV": {"r²SCAN": 0.82, "HSE06": 0.79, "DD-PBE0": 0.82, "HISS": 0.9, "HSE06, relaxed": 0.79}, "barrier_eV": {"r²SCAN": 1.48, "HSE06": 1.47, "DD-PBE0": 1.48, "HISS": 1.46, "HSE06, relaxed": 1.47}, "barrier's_range_across_methods": {"eV": 0.02, "percent_of_their_mean": 1}, "zero-point_change_eV": -0.01, "rates": {"100 °C": {"prefactor_THz": 14.0, "log10_of_the_rate_per_second": {"r²SCAN": -6.9, "HSE06": -6.7, "DD-PBE0": -6.8, "HISS": -6.6, "HSE06, relaxed": -6.7}, "range_in_decades": 0.2, "H's_rate_over_D's": 2.4}, "250 °C": {"prefactor_THz": 9.3, "log10_of_the_rate_per_second": {"r²SCAN": -1.3, "HSE06": -1.2, "DD-PBE0": -1.2, "HISS": -1.1, "HSE06, relaxed": -1.2}, "range_in_decades": 0.2, "H's_rate_over_D's": 1.8}, "400 °C": {"prefactor_THz": 8.0, "log10_of_the_rate_per_second": {"r²SCAN": 1.8, "HSE06": 1.9, "DD-PBE0": 1.9, "HISS": 1.9, "HSE06, relaxed": 1.9}, "range_in_decades": 0.1, "H's_rate_over_D's": 1.6}}}]}], "note_on_the_runs": "A run of rough relaxations has up to four, with the time of all and the steps of the longest.", "run_times": ["rough r²SCAN relaxations of a search, in our DFT code, 25 runs (174 atoms): 477 to 2,449 s each on 4 vCPUs (AMD EPYC, Intel Xeon).", "rough r²SCAN bands, with their saddles and descents, in our DFT code, 21 runs (174 atoms): 327 to 4,109 s each on 8 vCPUs (AMD EPYC, Intel Xeon).", "rough r²SCAN bands, with their saddles and descents, in our DFT code, 4 runs (174 atoms): 518 to 3,483 s each on 4 vCPUs (AMD EPYC).", "r²SCAN saddle search and single point, in our DFT code, 3 runs (174 atoms): 577 to 615 s each on 8 vCPUs (Intel Xeon).", "single points in HSE06, DD-PBE0, HISS, with the search for lower states, in our DFT code, 4 runs (174 atoms): 43 to 60 s each on one H100.", "HSE06 saddle search and single point, in our DFT code, 3 runs (174 atoms): 32 to 45 s each on one H100.", "r²SCAN relaxation and single point, in our DFT code, 3 runs (174 atoms): 324 to 492 s each on 8 vCPUs (Intel Xeon).", "single points in HSE06, DD-PBE0, HISS, with the search for lower states, in our DFT code, 2 runs (174 atoms): 849 to 1,657 s each on 16 vCPUs (AMD EPYC, Intel Xeon).", "HSE06 relaxation and single point, in our DFT code, 2 runs (174 atoms): 559 to 1,104 s each on 16 vCPUs (AMD EPYC, Intel Xeon).", "the whole cell's rough r²SCAN force constants, by finite differences, in our DFT code, 4 runs (174 atoms): 13,703 to 28,031 s each on 4 vCPUs (AMD EPYC, Intel Xeon).", "HSE06 relaxation and single point, in our DFT code (174 atoms): 26 s on one H100.", "the whole cell's rough r²SCAN force constants, by finite differences, in our DFT code (174 atoms): 204 s on one H100.", "single points in r²SCAN, HSE06, DD-PBE0, HISS, with the search for lower states, in our DFT code, 2 runs (174 atoms): 53 to 54 s each on one H100."]}